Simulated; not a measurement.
{"series": "Adsorption of the hydrides of Si, P, S and Cl on bare Cu₂O(111)", "what_changes": "the element", "about": "These values are gathered from the members' own records, and the series may have further members that aren't given here. A pair of members is compared in the methods that have both. The methods disagree on it if two put it in opposite orders, each by more than any stated margin, and it's otherwise too close to tell if one is within that margin. Signs are counted likewise. A percentage is null where the mean size is within the margin. Agreement between methods doesn't show that they're right.", "quantities": [{"quantity": "adsorption energy, in eV", "methods_and_checks": ["Plane-wave PAW DFT, with one adsorbate in a periodic slab's cell. A learned potential proposed the poses, r²SCAN+rVV10 relaxed the best, and the other functionals took its lowest structure, which they relaxed again on metals and left as it was elsewhere, so another form may be lower in them. Each value is for the lowest structure found in which the adsorbate stays whole, counted from the clean slab and the free adsorbate, and is negative for binding. A member that reacted in every start, or in effect in its lowest structure, is missing. Reactions weren't searched for and no barrier was calculated, so a member with no remark on a lower product may be only metastable too. Members can also differ in their cell, as each one's coverage shows, and unlike surfaces in their slab's thickness and in how fully they're ended."], "members": [{"member": "SiH4", "note": "0.8 per nm²; H bonded to the surface's Cu at 1.54 Å; counted from a metastable form of the clean slab; its class is unchecked against measurements; its own record has a doubt. ", "r²SCAN+rVV10": -0.82, "rev-vdW-DF2": -0.68, "RPBE-D3": -0.85, "HSE06-D3": -0.9, "ωB97M-V": -0.79}, {"member": "PH3", "note": "0.8 per nm²; P bonded to the surface's Cu at 2.13 Å; counted from a metastable form of the clean slab; its class is unchecked against measurements; its own record has a doubt", "r²SCAN+rVV10": -1.63, "rev-vdW-DF2": -1.49, "RPBE-D3": -1.58, "HSE06-D3": -1.74, "ωB97M-V": -1.64}, {"member": "H2S", "note": "0.8 per nm²; S bonded to the surface's Cu at 2.16 Å; counted from a metastable form of the clean slab; its class is unchecked against measurements; its own record has a doubt", "r²SCAN+rVV10": -1.27, "rev-vdW-DF2": -1.2, "RPBE-D3": -1.27, "HSE06-D3": -1.35, "ωB97M-V": -1.3}], "agreement": {"margin": 0.05, "all methods": {"on_each_member's_sign": {"agree": 3, "disagree": 0}, "on_each_pair's_order": {"agree": 3, "disagree": 0}}, "rev-vdW-DF2 against r²SCAN+rVV10": {"on_each_member's_sign": {"agree": 3, "disagree": 0}, "on_each_pair's_order": {"agree": 3, "disagree": 0}, "mean_difference": 0.117, "mean_absolute_difference_as_percent_of_the_mean_size": 9.4, "mean_absolute_difference_in_changes_between_members_as_percent_of_their_mean_size": 8.6}, "RPBE-D3 against r²SCAN+rVV10": {"on_each_member's_sign": {"agree": 3, "disagree": 0}, "on_each_pair's_order": {"agree": 3, "disagree": 0}, "mean_difference": 0.00667, "mean_absolute_difference_as_percent_of_the_mean_size": 2.2, "mean_absolute_difference_in_changes_between_members_as_percent_of_their_mean_size": 9.9}, "HSE06-D3 against r²SCAN+rVV10": {"on_each_member's_sign": {"agree": 3, "disagree": 0}, "on_each_pair's_order": {"agree": 3, "disagree": 0}, "mean_difference": -0.09, "mean_absolute_difference_as_percent_of_the_mean_size": 7.3, "mean_absolute_difference_in_changes_between_members_as_percent_of_their_mean_size": 3.7}, "ωB97M-V against r²SCAN+rVV10": {"on_each_member's_sign": {"agree": 3, "disagree": 0}, "on_each_pair's_order": {"agree": 3, "disagree": 0}, "mean_difference": -0.00333, "mean_absolute_difference_as_percent_of_the_mean_size": 1.9, "mean_absolute_difference_in_changes_between_members_as_percent_of_their_mean_size": 7.4}}}]}